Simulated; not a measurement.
{"reaction": "HfI4 + AlH3 → HfHI3 + AlH2I", "what": "Exchange of ligands in the gas: I on Hf changes places with H on the Al of AlH3.", "about": "One reaction of two uncharged molecules in the gas. The first is a precursor for atomic layer or chemical vapour deposition, a fragment of one or the product of its earlier exchanges, and the other a co-reactant, etchant, by-product or radical that it may meet. Such reactions run where doses overlap, and are only analogues of those on a surface. The reaction was listed by rule, so the same pair may react faster in another way, and its molecules may never have been made. Each is taken as a monomer, though some, such as BH3 and many of Al's, dimerise. Formulas show which atoms are joined, and no multiple bonds.", "method": {"program": "PySCF 2.15.1, in Gaussian basis sets with density fitting. Elements beyond Kr have scalar-relativistic core potentials, and lighter ones no relativity.", "search": "The learned potential OrbMol-v2 searched each molecule's shapes, conformers and spins. It sought the path from random guesses with the bonds half made, and by drawing the free molecules together, and followed each saddle down on both sides. Isomers of one complex are taken to interconvert freely.", "structures": "The lowest few forms of each molecule and the lowest path's saddles were relaxed in ωB97X-D3(BJ), in def2-TZVP with def2-SVP on C and H. So were that path's intermediates, and the reactants' complex and the deepest one where the potential binds them by over 34 kJ/mol, in one whole spin. That functional also gave the harmonic vibrations (by finite differences), the dipoles, the Mayer bond orders and the Hirshfeld charges, whose free atoms are spherical, spin-restricted Hartree–Fock ones.", "energies": "Single points on those structures in def2-TZVPD, with no counterpoise correction. ωB97M-V is the main method, and each molecule has the spin that is lowest in it. Open shells are unrestricted, and so is a singlet saddle, pair's complex or molecule with a partly filled d shell, where ωB97X-D3(BJ) finds that lower. Those states were tested for stability only in that functional, from which the others start. The d⁰ molecules of Cr, Ru and Os were tested too, unless a doubt says otherwise, but are taken as open shells only where all four functionals prefer that by 8 kJ/mol or more, since exact exchange favours it. Other singlet molecules are restricted and untested. r²SCAN has no exact exchange, and usually puts barriers too low. Spin–orbit coupling is left out, but for the levels of free O, OH and halogen atoms, which are from separate first-order PBE0 runs in our DFT code.", "CCSD(T)": "On restricted Hartree–Fock orbitals with a frozen core, in def2-TZVPP, plus MP2's change on going to def2-QZVPP. It isn't extrapolated to a complete basis. Transition metals' outer s and p shells, and the d shells of Ga to Br and In to I, are correlated in these valence bases with no counterpoise correction, which overbinds their saddles and complexes (by up to 26 kJ/mol, or 39%, in a few tests in MP2).", "thermal_terms": "Ideal gases at 1 bar, of rigid rotors with unscaled harmonic vibrations, each in one conformer. The entropy of modes under about 100 cm⁻¹ is damped by Grimme's formula. All the methods share these terms.", "rates": "Transition-state theory from the free reactants over each saddle, with Eckart's tunnelling. That is in series with their meeting, as hard spheres 5 Å across, and with the products' parting, by detailed balance with such a meeting (or for a single product, with its falling apart at kT/h). They're forward rates, in the limit of high pressure, with any complex in a steady state. An error of 10 kJ/mol changes one eightfold at 300 °C. The shared entropies' error can be tenfold too, and isn't in the spread."}, "known_errors": ["Against measurements on small molecules, ωB97M-V missed three of our five marks. Its reaction enthalpies are off by 7 kJ/mol on average (8%) in 27 cases with no transition metal, which passed, and by 20 (24%) in 14 with one, which missed. Its 16 rates of abstraction are off threefold on average, which passed. Its 12 other rates are off twentyfold, and their changes between like cases by 106%, which missed. The worst are its only two of transition metals: Ti(NMe2)4 with NH3 is ten million times too slow, for no known reason, and Fe(CO)4 with H2, which changes spin, 20,000 times too fast. Its 20 activation energies are off by 7 kJ/mol (42%), which missed. In that order CCSD(T), which lacks that Ti case, is off by 6%, 16%, elevenfold, eightfold and 21%. Four more cases have no calculated rate. Nearly all the rates are of silanes and germanes, and none is of Mo, W, Ru, Rh or Ir, nor of an exchange between centres, a silylation, an addition to an oxo or a transfer of O.", "In 47 random cases with a rate, most of them small, a separate search from other random starts gave one over ten times higher in 1 (2%), by 300,000 times, and over ten times lower in 2.", "DFT refines only the potential's lowest saddle for a stage, unless that fails. "], "molecules": {"HfI4": {"spin": "singlet", "reacting_bonds": ["Hf–I 2.64 Å, order 1.26"], "charges_e": ["Hf +0.39"], "dipole_D": 0.0, "symmetry_number": 12}, "AlH3": {"spin": "singlet", "reacting_bonds": ["Al–H 1.59 Å, order 0.95"], "charges_e": ["Al +0.49"], "dipole_D": 0.0, "symmetry_number": 6}, "HfHI3": {"spin": "singlet", "reacting_bonds": ["Hf–H 1.82 Å, order 0.99"], "charges_e": ["Hf +0.46"], "dipole_D": 0.49, "symmetry_number": 3}, "AlH2I": {"spin": "singlet", "reacting_bonds": ["Al–I 2.45 Å, order 1.20"], "charges_e": ["Al +0.46"], "dipole_D": 1.02, "symmetry_number": 2}}, "reaction_enthalpy_at_298_K_kJ_mol": {"ωB97M-V": 33.8, "PW6B95-D3(BJ)": 43.0, "PBE0-D3(BJ)": 39.7, "r²SCAN-D4": 38.3, "CCSD(T)": 43.8, "range": "10.0 kJ/mol, 25% of their mean size", "signs": "agree"}, "of_which_zero_point_kJ_mol": 2.8, "reaction_entropy_at_298_K_J_mol_K": 37.3, "ωB97M-V_reaction_free_energy_at_1_bar_kJ_mol": {"100 °C": 19.3, "200 °C": 14.5, "300 °C": 9.7, "400 °C": 4.7}, "paths": [{"whole_spin": "singlet", "tries": 64, "path": "The lowest found. A lower one may exist.", "stages": [{"no_barrier": "On the potential the free reactants can fall together into an intermediate with both the old and the new bonds with no barrier. ωB97X-D3(BJ) single points at 21 places on that approach, from +4 to -122 kJ/mol over those molecules in their lowest spins, show none over 4 kJ/mol, though one between two of them wouldn't show, and that functional and basis tend to bind more than ωB97M-V does."}, {"no_barrier": "On the potential the free products can fall together into an intermediate with both the old and the new bonds with no barrier. ωB97X-D3(BJ) single points at 22 places on that approach, from +2 to -177 kJ/mol over those molecules in their lowest spins, show none over 4 kJ/mol, though one between two of them wouldn't show, and that functional and basis tend to bind more than ωB97M-V does."}], "lowest_complexes_found": [{"what": "an intermediate with both the old and the new bonds", "enthalpy_over_the_free_reactants_at_298_K_kJ_mol": {"ωB97M-V": -110.4, "PW6B95-D3(BJ)": -124.5, "PBE0-D3(BJ)": -120.7, "r²SCAN-D4": -110.2, "range": "14.3 kJ/mol, 12% of their mean size", "signs": "agree"}, "entropy_at_298_K_J_mol_K": -144.5, "parting": ["Hf–I 2.99 Å, order 0.46", "Al–H 1.66 Å, order 0.57"], "forming": ["Hf–H 2.07 Å, order 0.36", "Al–I 2.54 Å, order 0.85"], "other_bonds_between_the_two": ["Hf–Al 2.75 Å, order 0.43", "Hf–H 2.07 Å, order 0.36"], "charge_on_the_first_reactants_atoms_e": -0.05}]}], "rates": {"no_saddle": "The methods enter only by the reaction's free energy, so their agreement says nothing of the rate's error.", "°C": [100, 200, 300, 400], "log10_rate_constant_cm3_per_molecule_and_s": {"ωB97M-V": [-12.4, -11.3, -10.5, -10.0], "PW6B95-D3(BJ)": [-13.7, -12.3, -11.3, -10.7], "PBE0-D3(BJ)": [-13.2, -11.9, -11.0, -10.4], "r²SCAN-D4": [-13.0, -11.8, -10.9, -10.3], "CCSD(T)": [-13.8, -12.4, -11.4, -10.7], "range": [1.4, 1.1, 0.9, 0.7]}, "ωB97M-V_log10_chance_per_collision": [-3.0, -1.9, -1.2, -0.8], "ωB97M-V_limited_at_300_°C_by": "the products' parting, so this is only a ceiling, and the need to line up can make the real rate far lower"}, "run_times": ["search over shapes, conformers and spins, with the learned potential OrbMol-v2, 4 runs (4 to 5 atoms): 10 to 14 s each on 4 vCPUs (AMD EPYC, Intel Xeon).", "ωB97X-D3(BJ) relaxations and vibrations, and single points in four functionals, in PySCF, 2 runs (5 atoms): 145 to 308 s each on 8 vCPUs (AMD EPYC).", "ωB97X-D3(BJ) relaxations and vibrations, and single points in four functionals, in PySCF, 2 runs (4 atoms): 15 to 39 s each on 4 vCPUs (AMD EPYC).", "search for a reaction's path, with the learned potential OrbMol-v2 (9 atoms): 171 s on 16 vCPUs (AMD EPYC).", "ωB97X-D3(BJ) single points along a path, in PySCF, 2 runs (9 atoms): 434 to 481 s each on 8 vCPUs (AMD EPYC).", "ωB97X-D3(BJ) relaxation of a complex, its vibrations, and single points in four functionals, in PySCF, 2 runs (9 atoms): 1,484 to 1,745 s each on 8 vCPUs (AMD EPYC).", "CCSD(T) in a triple-zeta basis, and MP2 in that and a quadruple-zeta one, in PySCF, 2 runs (5 atoms): 740 to 1,367 s each on 16 vCPUs (AMD EPYC).", "CCSD(T) in a triple-zeta basis, and MP2 in that and a quadruple-zeta one, in PySCF, 2 runs (4 atoms): 7 to 31 s each on 4 vCPUs (AMD EPYC)."]}